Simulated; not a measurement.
{"series": "The midpoint of the slip by 1/2[1 -1 1] on (1 1 0) in bcc Mo(1−x)Nb(x)", "what_changes": "the composition", "about": "These values are gathered from the members' own records, and the series may have further members that aren't given here. A pair of members is compared in the methods that have both. The methods disagree on it if two put it in opposite orders, each by more than any stated margin, and it's otherwise too close to tell if one is within that margin. Signs are counted likewise. A percentage is null where the mean size is within the margin. Agreement between methods doesn't show that they're right.", "quantities": [{"quantity": "the fault's energy, in mJ/m²", "methods_and_checks": ["r²SCAN relaxed a member in the DFT code, with plane waves and PAW, and any other functional is a single point on that structure, scaled to its own volume but for HSE06 and TASK. The energy of slip hasn't been checked against measurements."], "members": [{"member": "x = 0", "r2SCAN": 1560.0, "PBEsol": 1492.0, "RPBE": 1377.0}, {"member": "x = 0.083", "note": "Its 3 quasirandom cells span 0.6 mJ/m².", "r2SCAN": 1599.0, "PBEsol": 1547.0, "RPBE": 1422.0}, {"member": "x = 0.25", "note": "Its 3 quasirandom cells span 5.0 mJ/m².", "r2SCAN": 1570.0, "PBEsol": 1548.0, "RPBE": 1415.0}, {"member": "x = 0.5", "note": "Its 3 quasirandom cells span 3.9 mJ/m².", "r2SCAN": 1279.0, "PBEsol": 1313.0, "RPBE": 1175.0}], "agreement": {"margin": 3.0, "all methods": {"on_each_member's_sign": {"agree": 4, "disagree": 0}, "on_each_pair's_order": {"agree": 5, "disagree": 0, "too_close_to_tell": 1}}, "PBEsol against r2SCAN": {"on_each_member's_sign": {"agree": 4, "disagree": 0}, "on_each_pair's_order": {"agree": 5, "disagree": 0, "too_close_to_tell": 1}, "mean_difference": -27.0, "mean_absolute_difference_as_percent_of_the_mean_size": 2.9, "mean_absolute_difference_in_changes_between_members_as_percent_of_their_mean_size": 34.6}, "RPBE against r2SCAN": {"on_each_member's_sign": {"agree": 4, "disagree": 0}, "on_each_pair's_order": {"agree": 6, "disagree": 0}, "mean_difference": -155.0, "mean_absolute_difference_as_percent_of_the_mean_size": 10.3, "mean_absolute_difference_in_changes_between_members_as_percent_of_their_mean_size": 26.7}}}]}